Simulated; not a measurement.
{"film": "amorphous In–Ga–Zn oxide (In:Ga:Zn = 2:1:3)", "defect": "an oxygen vacancy", "series": "Oxygen vacancies in amorphous In–Ga–Zn oxide (In:Ga:Zn = 2:1:3), from site to site", "method": "Plane-wave PAW DFT in our DFT code, at the one k-point (¼, ¼, ¼) and at the film's own fixed lattice. r²SCAN found the structures, with the middle of a smooth cutoff at 330 eV in the searches and then at 540 eV. HSE06, DD-PBE0 and HISS are single points at those structures, at 510 eV. DD-PBE0 has 1/ε∞ = 0.26 of exact exchange, by the film's calculated ε∞, and HISS is a double range-separated hybrid. An even number of electrons was relaxed without spin, and then tested for a lower magnetic state in r²SCAN, but in the hybrids only at saddles with a narrow gap. \"HSE06, relaxed\" is no single point, but has each structure converged again in HSE06. At each charge DFT relaxed starting structures about the site, and for a full shell that stayed there a learned potential proposed more. The lowest form at the site was taken, which needn't be the lowest in the cell. Where hops were searched, it then settled, step by step, into any lower minimum that it reaches with its electrons kept, either over less than 0.2 eV or, if that minimum is no hop away, by a way no higher than its lowest hop. Values are for the settled form unless they say otherwise. A vacancy lies at that O site of the perfect film which is left over when all O are matched to those by the least movement, so it can move while trapped electrons stay on some of the same metals. An ionised one often settles at another site, and its main level then includes that move. Annealing, which wasn't done, would let an ionised one find lower sites and the glass close up further about it, and so raise its levels. A hop moves an O or H by over 1.5 Å to another site, or changes what an H is bonded to. It keeps any trapped electrons at every minimum and saddle on its way, and in r²SCAN has a barrier back of at least 0.15 eV. Its barrier is r²SCAN's highest saddle over the start, with no zero-point energy or correction for images. Where it has several, those within 0.1 eV of that one were tested too, and some lower ones, as where its prefactor is large. Its rate adds the waiting time over any of them that lengthens the wait by a quarter or more in some method. An untested one may still be the slowest. A rate is along that one way, and counts no time in any minimum but the start. A hop's end may fall further. A single hop may be undone, so these aren't the activation energies of diffusion. Climbing-image nudged elastic bands (NEBs) ran towards the likeliest neighbouring minima. A saddle was sought at each hump, and any that converged was relaxed down both sides, until saddles, or NEBs with no hump, joined the two ends, or a few rounds had run. The lowest hops found are given, with each sort of end in turn. Rates are from harmonic transition-state theory with quantum modes and no thermal expansion, times Skodje and Truhlar's tunnelling factor for a parabolic barrier. A prefactor is one saddle's rate divided by exp(−barrier/kT), so it includes the zero-point energy, which the barrier leaves out. Every method's rate has r²SCAN's prefactor, in which any other mode within 15 cm⁻¹ of zero counts as 15. The modes are the whole cell's, at the lower cutoff. Structures and charges are r²SCAN's. In, Ga and Zn count as bonded to O within 2.65, 2.35 and 2.5 Å, and to H within 2.45, 2.2 and 2.25. A bond to O is broken or made if it passes that by 0.15 Å on both sides. Coordinates are in Å from the O, the vacant site, the H or the middle of two H.", "film's_making": "The film is modelled by 7 cubic, periodic and stoichiometric cells of 162 atoms, with no surface and no hydrogen of their own. A learned potential cooled each from a melt, at 10 K/ps from 1,900 to 700 K, at no pressure. 3 more of this film's cells were dropped for beginning to crystallise. r²SCAN relaxed the cells to zero pressure, though a cube keeps a shear stress of about 1 GPa, and aged them: it put a vacancy (neutral, and +2) or a proton at each O, or a hydride beside each metal atom, relaxed, undid that and relaxed again, and kept any form that was over 0.04 eV lower with no O–O or metal–metal bond. A wider search can still find lower ones. A sputtered or ALD film isn't made so, and its structure may differ.", "known_errors": "At 34 sites r²SCAN's search was repeated with twice the effort and another seed. Of their 50 lowest barriers, 37 stayed within 0.05 eV. The rest moved by a median of 24%, and three several-fold, mostly as the defect began in another form. At the full cutoff and with opposite finite differences, 12 hops' r²SCAN prefactors moved by 0.08 of a decade (root mean square; 20%), but the harmonic approximation itself wasn't tested. Converged again in cells eight times as large, in r²SCAN at the lower cutoff, 61 barriers moved by 0.10 eV (root mean square; 12% of their mean), and most where the defect rearranges the film widely. Nine more had saddles whose filled level lay over r²SCAN's conduction edge or within 0.3 eV of it, and at least four of those ionised. Even with their electrons kept at the defect, the nine fell by 25% on average (17% in HSE06 at those structures), and two by over 75%. At the same structures, 31 r²SCAN barriers differed in VASP by 0.05 eV (root mean square; 6%). Against the RPA at the same structures, 36 barriers of defects with H were on average 12% lower in r²SCAN, and 7 to 8% in HSE06 and DD-PBE0, while HISS's scattered by 12%. For 24 of bare vacancies, the root mean square difference was 5% in HSE06 and DD-PBE0, 10% in r²SCAN and 14% in HISS. ", "lab_check": "We found no measured barrier or rate that is known to be this defect's, so these values are unchecked. Models of films' anneals and transistors' drift that were built on like calculations have missed their tests against measurements.", "cell": {"atoms": "In24 Ga12 Zn36 O90", "side_Å": 12.63, "film's_density_g/cm³": 6.06}, "site": "cell 4, site 155 (In2Zn), an O that was chosen at random, apart from its cell's others", "charges": [{"charge": "+2", "start": {"vacant_O_site_in_the_perfect_film": {"its_metals_(and_how_many_O_each_has)": "Zn at 2.02 Å (5 O), In at 2.10 Å (5 O), In at 2.23 Å (6 O)", "Bader_charge_e": -1.28, "electron's_potential_energy_over_the_mean_at_O_eV": 0.41}}, "search": "12 relaxations at neighbouring places, 21 NEBs and 21 saddles", "hops": [{"hop": "the vacancy moves", "saddles_on_the_way": 1, "film's_change": {"furthest_move": "O by 2.51 Å", "move_over_0.5_Å": "4 O and 2 In", "bonds_broken": "4 In–O", "bonds_made": "2 In–O and 2 Zn–O"}, "saddle": {"its_unstable_mode_moves_most": "O", "moving_O's_metals": "Zn at 1.89 Å (4 O), In at 2.05 Å (4 O), Zn at 2.44 Å (5 O)", "atoms_within_3.5_Å_of_the_moving_O_xyz": "O 0.00 0.00 0.00; Zn 1.42 0.89 -0.86; In -0.01 -1.75 1.08; Zn -1.08 0.06 -2.19; O -2.56 -0.42 -0.99; O 0.42 1.21 -2.54; In -1.18 2.49 0.85; O -1.80 -1.46 2.02; Zn -3.07 -0.34 0.91; O 2.14 -2.03 1.32; O 2.91 -0.42 -1.45; O 0.66 2.64 2.07; O 2.49 2.35 -0.41", "imaginary_wavenumber_cm⁻¹": 112}, "end": {"metals_about_the_emptied_site": "In3Zn"}, "end_over_the_start_eV": {"r²SCAN": 0.09, "HSE06": 0.01, "DD-PBE0": 0.01, "HISS": -0.08, "HSE06, relaxed": 0.03}, "barrier_eV": {"r²SCAN": 0.63, "HSE06": 0.57, "DD-PBE0": 0.57, "HISS": 0.49, "HSE06, relaxed": 0.58}, "barrier's_range_across_methods": {"eV": 0.13, "percent_of_their_mean": 23}, "zero-point_change_eV": 0.03, "rates": {"100 °C": {"prefactor_THz": 2.7, "log10_of_the_rate_per_second": {"r²SCAN": 4.0, "HSE06": 4.7, "DD-PBE0": 4.7, "HISS": 5.8, "HSE06, relaxed": 4.6}, "range_in_decades": 1.8}, "250 °C": {"prefactor_THz": 3.4, "log10_of_the_rate_per_second": {"r²SCAN": 6.5, "HSE06": 7.0, "DD-PBE0": 7.0, "HISS": 7.8, "HSE06, relaxed": 6.9}, "range_in_decades": 1.3}, "400 °C": {"prefactor_THz": 3.7, "log10_of_the_rate_per_second": {"r²SCAN": 7.9, "HSE06": 8.3, "DD-PBE0": 8.3, "HISS": 8.9, "HSE06, relaxed": 8.2}, "range_in_decades": 1.0}}}, {"hop": "the vacancy moves", "saddles_on_the_way": 2, "at_the_highest": "a rearrangement on the way", "film's_change": {"furthest_move": "O by 2.08 Å", "move_over_0.5_Å": "4 O, 1 In and 1 Ga", "bonds_broken": "4 In–O, 2 Ga–O and 1 Zn–O", "bonds_made": "2 In–O and 4 Zn–O"}, "saddle": {"its_unstable_mode_moves_most": "O", "moving_O's_metals": "In at 2.07 Å (5 O), In at 2.09 Å (5 O)", "atoms_within_3.5_Å_of_the_moving_O_xyz": "O 0.00 0.00 0.00; In -2.03 0.33 -0.27; In 0.46 0.69 1.92; O 0.59 -1.56 2.15; Zn -0.47 2.56 -1.34; In -1.33 -2.28 1.28; O -1.77 2.34 0.20; O 1.46 -0.84 -2.45; O -1.18 1.06 -2.52; O -2.74 -0.77 1.36; Ga 1.32 -2.43 -1.58; In 3.02 0.34 -1.47; Zn 0.58 0.79 -3.30; O -1.26 1.07 3.07", "imaginary_wavenumber_cm⁻¹": 100}, "end": {"metals_about_the_emptied_site": "In2Ga"}, "end_over_the_start_eV": {"r²SCAN": 0.45, "HSE06": 0.52, "DD-PBE0": 0.53, "HISS": 0.73, "HSE06, relaxed": 0.51}, "barrier_eV": {"r²SCAN": 0.72, "HSE06": 0.73, "DD-PBE0": 0.74, "HISS": 0.88, "HSE06, relaxed": 0.73}, "barrier's_range_across_methods": {"eV": 0.16, "percent_of_their_mean": 21}, "zero-point_change_eV": -0.04, "rates": {"100 °C": {"prefactor_THz": 11.0, "log10_of_the_rate_per_second": {"r²SCAN": 3.3, "HSE06": 3.2, "DD-PBE0": 3.1, "HISS": 1.2, "HSE06, relaxed": 3.2}, "range_in_decades": 2.1}, "250 °C": {"prefactor_THz": 9.8, "log10_of_the_rate_per_second": {"r²SCAN": 6.1, "HSE06": 6.0, "DD-PBE0": 5.9, "HISS": 4.6, "HSE06, relaxed": 6.0}, "range_in_decades": 1.5}, "400 °C": {"prefactor_THz": 9.4, "log10_of_the_rate_per_second": {"r²SCAN": 7.6, "HSE06": 7.5, "DD-PBE0": 7.4, "HISS": 6.4, "HSE06, relaxed": 7.5}, "range_in_decades": 1.2}}}, {"hop": "the vacancy moves", "saddles_on_the_way": 1, "film's_change": {"furthest_move": "O by 2.91 Å", "move_over_0.5_Å": "2 O, 1 In and 1 Ga", "bonds_broken": "2 In–O, 1 Ga–O and 2 Zn–O", "bonds_made": "2 In–O, 1 Ga–O and 3 Zn–O"}, "saddle": {"its_unstable_mode_moves_most": "O", "moving_O's_metals": "Zn at 1.93 Å (5 O), In at 2.08 Å (5 O), Zn at 2.24 Å (4 O)", "atoms_within_3.5_Å_of_the_moving_O_xyz": "O 0.00 0.00 0.00; Zn -1.29 1.39 -0.32; In 1.85 -0.85 -0.41; Zn -0.60 -0.58 -2.08; O 0.47 -2.11 -1.59; Zn 1.11 2.16 1.30; O 0.12 2.79 -0.24; O 2.61 0.91 0.68; O -2.40 -0.35 -1.58; In -0.37 -0.31 2.99; O -1.52 -2.60 0.38; O -2.67 0.95 1.14; In -2.94 -1.01 0.48; O 0.04 1.78 2.92; Ga -0.08 -3.46 -0.43", "imaginary_wavenumber_cm⁻¹": 122}, "end": {"metals_about_the_emptied_site": "In2GaZn"}, "end_over_the_start_eV": {"r²SCAN": 0.18, "HSE06": 0.22, "DD-PBE0": 0.24, "HISS": 0.41, "HSE06, relaxed": 0.23}, "barrier_eV": {"r²SCAN": 0.86, "HSE06": 0.89, "DD-PBE0": 0.9, "HISS": 1.05, "HSE06, relaxed": 0.89}, "barrier's_range_across_methods": {"eV": 0.19, "percent_of_their_mean": 21}, "zero-point_change_eV": -0.04, "rates": {"100 °C": {"prefactor_THz": 7.1, "log10_of_the_rate_per_second": {"r²SCAN": 1.3, "HSE06": 0.9, "DD-PBE0": 0.7, "HISS": -1.3, "HSE06, relaxed": 0.8}, "range_in_decades": 2.6}, "250 °C": {"prefactor_THz": 5.8, "log10_of_the_rate_per_second": {"r²SCAN": 4.5, "HSE06": 4.2, "DD-PBE0": 4.1, "HISS": 2.7, "HSE06, relaxed": 4.2}, "range_in_decades": 1.8}, "400 °C": {"prefactor_THz": 5.4, "log10_of_the_rate_per_second": {"r²SCAN": 6.3, "HSE06": 6.1, "DD-PBE0": 6.0, "HISS": 4.9, "HSE06, relaxed": 6.0}, "range_in_decades": 1.4}}}]}, {"charge": "0", "start": {"vacant_O_site_in_the_perfect_film": {"its_metals_(and_how_many_O_each_has)": "Zn at 2.02 Å (5 O), In at 2.10 Å (5 O), In at 2.23 Å (6 O)", "Bader_charge_e": -1.28, "electron's_potential_energy_over_the_mean_at_O_eV": 0.41}, "trapped_electrons": {"of_the_highest_filled_level": "In with 4 O has 26% (and gains 0.75 e)"}}, "search": "13 relaxations at neighbouring places, 11 NEBs and 10 saddles", "ionising": "It can give electrons to the conduction band. In r²SCAN the lowest such way found has its top 0.09 eV over the start. That is only an upper bound, and has no rate, since the band lies well over its true edge at this k-point.", "hops": "None with a converged saddle and its electrons trapped all the way was found within about 3.5 eV, which doesn't show that there is none."}], "note_on_the_runs": "A run of rough relaxations has up to four, with the time of all and the steps of the longest.", "run_times": ["rough r²SCAN relaxations of a search, in our DFT code, 7 runs (161 atoms): 178 to 2,420 s each on 4 vCPUs (AMD EPYC, Intel Xeon).", "rough r²SCAN bands, with their saddles and descents, in our DFT code, 23 runs (161 atoms): 101 to 1,610 s each on 8 vCPUs (AMD EPYC, Intel Xeon).", "rough r²SCAN bands, with their saddles and descents, in our DFT code, 9 runs (161 atoms): 380 to 2,387 s each on 4 vCPUs (AMD EPYC, Intel Xeon).", "r²SCAN saddle search and single point, in our DFT code, 3 runs (161 atoms): 223 to 359 s each on 8 vCPUs (AMD EPYC, Intel Xeon).", "single points in HSE06, DD-PBE0, HISS, with the search for lower states, in our DFT code, 6 runs (161 atoms): 562 to 1,012 s each on 16 vCPUs (AMD EPYC, Intel Xeon).", "HSE06 saddle search and single point, in our DFT code, 3 runs (161 atoms): 557 to 1,692 s each on 16 vCPUs (AMD EPYC, Intel Xeon).", "r²SCAN relaxation and single point, in our DFT code, 4 runs (161 atoms): 159 to 651 s each on 8 vCPUs (AMD EPYC, Intel Xeon).", "HSE06 relaxation and single point, in our DFT code, 3 runs (161 atoms): 339 to 1,893 s each on 16 vCPUs (AMD EPYC, Intel Xeon).", "the whole cell's rough r²SCAN force constants, by finite differences, in our DFT code, 4 runs (161 atoms): 11,717 to 22,253 s each on 4 vCPUs (AMD EPYC, Intel Xeon)."]}